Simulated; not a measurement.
{"series": "Thermal ALD on RuAl(100) from RuCp2", "what_changes": "the co-reactant", "about": "These values are gathered from the members' own records, and the series may have further members that aren't given here. A pair of members is compared in the methods that have both. The methods disagree on it if two put it in opposite orders, each by more than any stated margin, and it's otherwise too close to tell if one is within that margin. Signs are counted likewise. A percentage is null where the mean size is within the margin. Agreement between methods doesn't show that they're right.", "quantities": [{"quantity": "the width of the film's window of self-limited growth up to 400 °C, in K (25 for each temperature in it)", "methods_and_checks": ["Our own mean-field simulations of thermal ALD on one face of the film, every 25 °C from 50 to 650 °C, with rate constants from plane-wave DFT: rev-vdW-DF2's structures and vibrations, and each functional's single points. Doses are 10 Pa of the precursor for 2 s and 100 Pa of each co-reactant for 10 s. optB88-vdW is close kin to rev-vdW-DF2, and RPBE has no dispersion, which can give a molecule a false barrier to landing. The model has only the film's own surface and buries free carbon only where a quantity says so, so it can miss the decomposition that ends a real window. It assumes that by-products never return, so that an uphill cycle can run, that a dose of Si or B limits itself, and that just one layer of a compound film can react in a cycle, and mixes freely. It also assumes that H and a co-reactant's own species don't crowd the precursor's, though in DFT's layers they do. Many windows rest on that, so a note gives rev-vdW-DF2's value with shared crowding where it differs. Each cycle has its own list of steps, whose choice can change a carbon-bearing precursor's growth hundreds of times, and decide whether there is any. A full layer can jam, since a step's products need their whole size in it, which can give a false lack of growth. Growth can be very sensitive to those sizes: making one residue 7% smaller cut one cycle's a hundredfold, and giving fragments that differ only in H their own sizes, in place of one, moved some onsets by over 200 K, in several functionals alike. Growth counts as the film's where it's near its composition, the precursor doesn't go on depositing with its residues, and no one foreign solid stays favoured, with over one atom a nm² of its foreign elements on the face, through all the doses (in unlimited growth, the precursor's) of the last cycle, or of most of the last ones where they swing. One usually is after some dose, so a real film may be impure. Growth doesn't count as self-limited where a longer dose of the precursor, or of a co-reactant with Al or Zn, was found to raise the deposit steeply, to several layers. All four functionals put every checked deposition from a halide, a carbonyl or RuO4 too far uphill, by about half of its enthalpy's mean size, so a lack of growth, or etching, may be false even where they agree. This model missed our pass mark against published processes (70% of each outcome right, and temperatures within 50 K, better than guessing their median and 75% in order). So did an earlier version, whose cases guided its changes. It ran at its own doses, on flat faces, and is fitted to no case, but wasn't built blind to any. Growth counted, self-limited or not, at any temperature that the paper tried, unless one foreign solid stayed favoured. The figures are rev-vdW-DF2's. Its new cases are too few for a pass. Of 6 processes that grew the metal, it grew it in 3, but all of those are just old cases with one more dose. In 6 that grew an oxide or a nitride, it grew no metal, but nothing else either. For 7 precursors, its temperatures of decomposition were a mean 219 K from the published ones (42% of the absolute temperature; +162 K with its sign), or 120 K (23%; +40 K) if their carbon can become graphite, against 85 K for guessing their median. Many of the published ones are only upper bounds, and one is disputed. On the old cases, which are no test of the changes, it grew the metal in 19 of the 24 that did (RPBE in 4, and rev-vdW-DF2 in 2 if every adsorbate crowds every other), and wrongly in 3 of the 11 that didn't. It was off by 78 K (16%; +58 K) in 18 lowest reported temperatures of growth, against 47 K for guessing, and by 267 K (50%; +255 K) in 8 of decomposition, or 126 K (24%; +37 K) with graphite, against 86 K. Temperatures outside 50 to 650 °C count as those ends, and without graphite 9 of the 15 precursors didn't decompose below 650 °C. Most of the processes that grew the metal burn the ligands of Ru, Rh or Ir, and none confirms the model's growth from a chloride, or of a silicide or an aluminide. The model also missed our pass mark on published processes for Co, Cu, Ni, Pt, W and four nitrides, with no silicide or aluminide among them. They were listed beforehand, but the model was then changed after runs on closely related cycles, and a few weren't calculated. In rev-vdW-DF2 it grew the metal in 13 of 15 that did (7 if every adsorbate crowds every other, and 4 in RPBE), though two of those were only a Cu precursor's own decomposition. The count stayed at 13 until more of nitrogen's steps were added, which made it 14, but that came after these results had been seen, so the gain is no test. It grew the metal in just 2 of 12 more that had been set aside as poorer tests. It grew a conducting nitride in 2 of 10 that did, and only from 450 °C. Of 28 that gave an oxide, another nitride or nothing, it wrongly grew the conductor in 11 (4 with that crowding), and nothing in 14. With O₂ or O₃ as the only co-reactant, all 12 processes of Co, Cu, Ni and W really gave oxides, but it gave the metal in 7. It was off by a mean 122 K (23% of the absolute temperature; +89 K with its sign) in 11 lowest reported temperatures of growth, most of all on the nitrides, against 79 K for guessing their median. In 11 temperatures of decomposition, many only bounds and none on Cu or Ni, it was off by 264 K (51%; +264 K), or 135 K (26%; +84 K) with graphite, against 66 K. Those figures count as 650 °C the 2 that didn't grow below that, and the 7 that didn't decompose (1 with graphite)."], "members": [{"member": "Al(C2H5)3", "note": "The precursor's carbon has no sink in the model's main runs, so any that stays shuts the face, and limits the growth by assumption. A lack of deposition by the precursor alone, or a window's upper end, is therefore no sign that it's stable. In the other limit, if its carbon can also become graphite with no barrier, which may be too easy, the precursor alone first goes on depositing at 525 °C in rev-vdW-DF2. Only bare C atoms and chains become graphite, so any other fragments can jam the face, and delay that by over 100 K.", "rev-vdW-DF2": 0.0, "r²SCAN+rVV10": 0.0, "optB88-vdW": 0.0, "RPBE": 0.0}, {"member": "Al(CH3)2Cl and then H2", "note": "The precursor's carbon has no sink in the model's main runs, so any that stays shuts the face, and limits the growth by assumption. A lack of deposition by the precursor alone, or a window's upper end, is therefore no sign that it's stable. In the other limit, if its carbon can also become graphite with no barrier, which may be too easy, the precursor alone first goes on depositing at 525 °C in rev-vdW-DF2. Only bare C atoms and chains become graphite, so any other fragments can jam the face, and delay that by over 100 K.", "rev-vdW-DF2": 0.0, "r²SCAN+rVV10": 0.0, "optB88-vdW": 0.0, "RPBE": 0.0}, {"member": "Al(CH3)3", "note": "The precursor's carbon has no sink in the model's main runs, so any that stays shuts the face, and limits the growth by assumption. A lack of deposition by the precursor alone, or a window's upper end, is therefore no sign that it's stable. In the other limit, if its carbon can also become graphite with no barrier, which may be too easy, the precursor alone first goes on depositing at 525 °C in rev-vdW-DF2. Only bare C atoms and chains become graphite, so any other fragments can jam the face, and delay that by over 100 K.", "rev-vdW-DF2": 0.0, "r²SCAN+rVV10": 0.0, "optB88-vdW": 0.0, "RPBE": 0.0}, {"member": "Al(CH3)3 and then H2", "note": "The precursor's carbon has no sink in the model's main runs, so any that stays shuts the face, and limits the growth by assumption. A lack of deposition by the precursor alone, or a window's upper end, is therefore no sign that it's stable. In the other limit, if its carbon can also become graphite with no barrier, which may be too easy, the precursor alone first goes on depositing at 525 °C in rev-vdW-DF2. Only bare C atoms and chains become graphite, so any other fragments can jam the face, and delay that by over 100 K.", "rev-vdW-DF2": 0.0, "r²SCAN+rVV10": 0.0, "optB88-vdW": 0.0, "RPBE": 0.0}, {"member": "Al(CH3CH(CH2)CH3)3", "note": "The precursor's carbon has no sink in the model's main runs, so any that stays shuts the face, and limits the growth by assumption. A lack of deposition by the precursor alone, or a window's upper end, is therefore no sign that it's stable. In the other limit, if its carbon can also become graphite with no barrier, which may be too easy, the precursor alone first goes on depositing at 525 °C in rev-vdW-DF2. Only bare C atoms and chains become graphite, so any other fragments can jam the face, and delay that by over 100 K.", "rev-vdW-DF2": 0.0, "r²SCAN+rVV10": 0.0, "optB88-vdW": 0.0, "RPBE": 0.0}, {"member": "Al(N(CH3)2)3 and then H2", "note": "The precursor's carbon has no sink in the model's main runs, so any that stays shuts the face, and limits the growth by assumption. A lack of deposition by the precursor alone, or a window's upper end, is therefore no sign that it's stable. In the other limit, if its carbon can also become graphite with no barrier, which may be too easy, the precursor alone first goes on depositing at 525 °C in rev-vdW-DF2. Only bare C atoms and chains become graphite, so any other fragments can jam the face, and delay that by over 100 K.", "rev-vdW-DF2": 0.0, "r²SCAN+rVV10": 0.0, "optB88-vdW": 0.0, "RPBE": 0.0}, {"member": "AlCl3 and then H2", "note": "The precursor's carbon has no sink in the model's main runs, so any that stays shuts the face, and limits the growth by assumption. A lack of deposition by the precursor alone, or a window's upper end, is therefore no sign that it's stable. In the other limit, if its carbon can also become graphite with no barrier, which may be too easy, the precursor alone first goes on depositing at 525 °C in rev-vdW-DF2. Only bare C atoms and chains become graphite, so any other fragments can jam the face, and delay that by over 100 K.", "rev-vdW-DF2": 0.0, "r²SCAN+rVV10": 0.0, "optB88-vdW": 0.0, "RPBE": 0.0}, {"member": "AlH(CH3)2", "note": "The precursor's carbon has no sink in the model's main runs, so any that stays shuts the face, and limits the growth by assumption. A lack of deposition by the precursor alone, or a window's upper end, is therefore no sign that it's stable. In the other limit, if its carbon can also become graphite with no barrier, which may be too easy, the precursor alone first goes on depositing at 525 °C in rev-vdW-DF2. Only bare C atoms and chains become graphite, so any other fragments can jam the face, and delay that by over 100 K.", "rev-vdW-DF2": 0.0, "r²SCAN+rVV10": 0.0, "optB88-vdW": 0.0, "RPBE": 0.0}, {"member": "AlH3(N(CH3)3)", "note": "The precursor's carbon has no sink in the model's main runs, so any that stays shuts the face, and limits the growth by assumption. A lack of deposition by the precursor alone, or a window's upper end, is therefore no sign that it's stable. In the other limit, if its carbon can also become graphite with no barrier, which may be too easy, the precursor alone first goes on depositing at 525 °C in rev-vdW-DF2. Only bare C atoms and chains become graphite, so any other fragments can jam the face, and delay that by over 100 K.", "rev-vdW-DF2": 0.0, "r²SCAN+rVV10": 0.0, "optB88-vdW": 0.0, "RPBE": 0.0}], "agreement": {"margin": 25.0, "all methods but RPBE": {"on_each_member's_sign": {"agree": 0, "disagree": 0, "too_close_to_tell": 9}, "on_each_pair's_order": {"agree": 0, "disagree": 0, "too_close_to_tell": 36}}, "all methods": {"on_each_member's_sign": {"agree": 0, "disagree": 0, "too_close_to_tell": 9}, "on_each_pair's_order": {"agree": 0, "disagree": 0, "too_close_to_tell": 36}}, "r²SCAN+rVV10 against rev-vdW-DF2": {"on_each_member's_sign": {"agree": 0, "disagree": 0, "too_close_to_tell": 9}, "on_each_pair's_order": {"agree": 0, "disagree": 0, "too_close_to_tell": 36}, "mean_difference": 0.0, "mean_absolute_difference_as_percent_of_the_mean_size": null, "mean_absolute_difference_in_changes_between_members_as_percent_of_their_mean_size": null}, "optB88-vdW against rev-vdW-DF2": {"on_each_member's_sign": {"agree": 0, "disagree": 0, "too_close_to_tell": 9}, "on_each_pair's_order": {"agree": 0, "disagree": 0, "too_close_to_tell": 36}, "mean_difference": 0.0, "mean_absolute_difference_as_percent_of_the_mean_size": null, "mean_absolute_difference_in_changes_between_members_as_percent_of_their_mean_size": null}, "RPBE against rev-vdW-DF2": {"on_each_member's_sign": {"agree": 0, "disagree": 0, "too_close_to_tell": 9}, "on_each_pair's_order": {"agree": 0, "disagree": 0, "too_close_to_tell": 36}, "mean_difference": 0.0, "mean_absolute_difference_as_percent_of_the_mean_size": null, "mean_absolute_difference_in_changes_between_members_as_percent_of_their_mean_size": null}}}]}